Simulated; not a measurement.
{"formula": "SnTa3Te6", "space_group": "P6_3/mcm", "property": "orbital make-up of the electronic states", "method": {"name": "r²SCAN+rVV10, with Löwdin's projections of the states", "program": "our DFT code", "known_error": "In our tests on 61 crystals, our DFT code and VASP agreed within 0.05 eV on a centre and 1 point on a share nine times in ten, but another choice of orbitals often changes a share by 10 to 60% of itself, and typically moves a centre by 0.1 eV, or by 0.3 for an early metal's d and 0.7 for a metal's p."}, "notes": ["Our DFT code projects the states on free atoms' orbitals, made orthogonal by Löwdin's method, and our own script averages over energy, so counts and shares are approximate.", "A shell's centre is the mean energy of the middle 80% of its filled states, over all its element's atoms, and its marks are the means around their 10% and 90% points. Its count includes its share of the bonds, so a formally empty shell has one too.", "Energies are from the Fermi level, and states are counted down to −17 eV. A shell may have gaps between its marks, so its centre is a mean and needn't be a level. Weight in a distant band can pull a mark far out, and the centre too.", "Densities of states are of both spins, and are converged to about 5%, except beside narrow peaks and in dips. Those at the Fermi level are averaged over about 0.1 eV, so beside a steep edge they take in its tail.", "The rest of the states lies in shells that aren't named, such as most elements' outer s, or in no orbital, as between the atoms. Most metals' empty p shells aren't projected on, so their neighbours' counts and shares take in part of that weight.", "These states are calculated without spin–orbit coupling, which would split Sn 5p, Ta 5d and Te 5p."], "values": {"filled_shells": {"Sn 5s": {"electrons_per_atom": 1.9, "centre_eV": -6.4, "lower_mark_eV": -9.9, "upper_mark_eV": -1.6}, "Sn 5p": {"electrons_per_atom": 1.9, "centre_eV": null, "lower_mark_eV": null, "upper_mark_eV": -1.2}, "Ta 5d": {"electrons_per_atom": 4.2, "centre_eV": -2.29, "lower_mark_eV": -7.0, "upper_mark_eV": -0.3}, "Te 5s": {"electrons_per_atom": 1.7, "centre_eV": -11.66, "lower_mark_eV": -12.6, "upper_mark_eV": -8.0}, "Te 5p": {"electrons_per_atom": 4.2, "centre_eV": -3.26, "lower_mark_eV": -5.6, "upper_mark_eV": -1.3}}, "states_at_the_fermi_level_per_eV_per_atom": 0.38, "mean_states_per_eV_per_atom_in_ranges_from_the_fermi_level": {"−1.5 to 0 eV": 0.55, "−0.3 to 0 eV": 0.62, "0 to 0.3 eV": 0.28, "0 to 1.5 eV": 0.23}, "shares_at_the_fermi_level_percent": {"Ta 5d": 75, "Te 5p": 14, "Sn 5p": 4, "Te 5s": 1, "the rest": 6}, "states_at_the_fermi_level_per_eV_per_atom_of_its_element": {"Sn 5s": 0.015, "Sn 5p": 0.14, "Ta 5d": 0.96, "Te 5s": 0.009, "Te 5p": 0.09}}, "structure": {"cell": {"a": 6.443, "c": 15.98}, "sites": [["Sn", "2b", 0, 0, 0], ["Ta", "2a", 0, 0, 0.25], ["Ta", "4c", "1/3", "2/3", 0.25], ["Te", "12k", 0.3382, 0, 0.1382]], "relaxed_in": "r²SCAN+rVV10", "starting_structure": "a guess, made by putting other elements into another crystal's structure, and relaxing or resizing it with learned potentials"}, "ground_state": {"method": "r²SCAN+rVV10", "program": "our DFT code", "energy_above_hull_meV_per_atom": 73, "magnetic_order": "none"}, "notes_on_the_results": {"notes": ["Part of Sn 5p lies far down, among the s bands, which pull its lower mark down to −11.4 eV, and can pull its centre too, which comes out at −4.48 eV, so neither is given as a value.", "Within 1.5 eV of the Fermi level the density of states, per eV and atom and averaged over about 0.1 eV, is highest (0.87) at −0.30 eV. It stays above half of that from −0.68 to −0.03 eV. Unaveraged, it is under 0.002, as in a gap or a very light band, from about +0.43 to +0.98 eV."]}, "run_times": {"this_property": ["Our DFT code, r²SCAN+rVV10 single point with density of states (20 atoms, 147 k-points, 720-point k-mesh for the density of states): 71 s on 16 vCPUs (Intel Xeon)."]}}